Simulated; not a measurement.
{"property": "how strain changes a point defect's energies", "host": "polar orthorhombic HfO2", "formula": "HfO2", "defect": "Mg on a site of Hf paired with N on a site of O", "symbol": "Mg_Hf–N_O", "method": "Plane-wave PAW DFT, in a supercell of 144 sites with one k-point away from Γ, Gaussian smearing of 0.01 eV and no symmetry, at 0 K and without vibrations, dispersion or spin–orbit coupling. Each charge starts from its own lowest site, structure and spin, which a search of many sites, rebonded shapes and random moves had found in r²SCAN and HSE06, without strain and with an older build. HSE06 relaxed the atoms to 0.005 eV/Å without strain, and to 0.01 at each strain of the series. DD-r²SCAN and r²SCAN each moved the atoms again, without strain. Each method has its own lattice and elastic constants, and its cutoff's middle is 510 eV in HSE06, 570 eV in DD-r²SCAN and 570 eV in r²SCAN. DD-r²SCAN is a dielectric-dependent global hybrid on r²SCAN, whose 21.2% of exact exchange is the inverse of r²SCAN's optical permittivity. Each relaxed cell was searched for lower electronic states, with an open shell's net spin held. A strained one starts from the unstrained structure and magnetic order, so another form may come lower under strain. Dipoles come from the stress less the perfect supercell's, averaged over the defect's own symmetry. Charged formation energies have Kumagai and Oba's correction, with r²SCAN's static permittivity and its slope in the strain. Their dipoles take the band edge's own slope, in place of the program's estimated offset.", "known_error": "Against measurements, and as a share of their mean size, HSE06 missed the volumes of 12 dopants in Si, Ge, GaAs and diamond by 20% on average, the pressure shifts of 16 levels in Si, Ge, GaAs and InP by 19%, and the traceless dipoles of 6 defects in Si and diamond by 26%, with every clear sign right. Most of those levels' shifts are largely the band's own. No other host was checked, and so no oxide or nitride.", "definitions": "Strain and stress are positive in tension. The conventional cell's a lies along x and its b in the plane of x and y, and tensors are listed as xx, yy, zz, yz, xz and xy. The elastic dipole is minus the formation energy's slope in the strain, with the atoms' chemical potentials fixed. The relaxation volume is that energy's slope in the pressure, where 1 Å³ is 6.24 meV/GPa. It's the crystal's change of volume at a fixed number of sites. An atom's listed neighbours are only its nearest, and may leave out bonds that are over about a tenth longer. A charged defect's values depend on where its electrons go, and have the Fermi level tied to the valence band's top unless they name the conduction band. Where a strain splits either edge, dipoles and slopes take its mean, while the series takes the highest valence state and the lowest conduction one. Under biaxial strain the crystal is a film on the named plane with a free face, and under uniaxial stress a bar along the named direction with free sides, both by linear elasticity. The values hold only for the printed form and its copies under the host's symmetry. Any form on an unlike site or along an unlike bond wasn't strained, though it can lie close in energy and have slopes of the other sign.", "notes": ["By the search it can also take the charge -3, -1, 0 and +5, at which it wasn't strained.", "All the methods share a supercell and k-point that needn't have the host's symmetry. Where an unpaired electron has nearly equal orbitals to choose from, that can pick one or turn the dipole."], "host_crystal": {"space_group": "Pca2_1", "a_b_c_Å": {"HSE06": [5.245, 5.034, 5.061], "DD-r²SCAN": [5.226, 5.017, 5.043], "r²SCAN": [5.246, 5.03, 5.059]}, "volume_per_atom_Å3": {"HSE06": 11.14, "DD-r²SCAN": 11.02, "r²SCAN": 11.12}, "bulk_modulus_GPa": {"HSE06": 222, "DD-r²SCAN": 235, "r²SCAN": 223}, "elastic_constants_in_HSE06_GPa": {"C11": 384, "C12": 146, "C13": 108, "C22": 425, "C23": 134, "C33": 416, "C44": 100, "C55": 93, "C66": 137}, "band_gap_eV": {"HSE06": 6.09, "DD-r²SCAN": 6.9, "r²SCAN": 4.94}, "gap_under_pressure_meV_per_GPa": {"HSE06": 8.8, "DD-r²SCAN": 11.3, "r²SCAN": 11.1}, "dipole_to_add_per_unit_charge_for_the_conduction_band_in_HSE06_eV": [-0.1, 2.9, 3.4, 0.0, 0.0, 0.0]}, "states": [{"charge": 3, "net_spin_μB": 0, "structure_in_HSE06": {"point_group_within_0.1_Å": "1", "in_words": "One Mg has 5 O at 1.90 to 2.17 Å, and lies 0.73 Å from a site of Hf, which in the perfect crystal has 7 neighbours at a mean 2.15 Å. One N lies between the sites, with 2 O at 1.24 Å. A site of O, which in the perfect crystal has 3 neighbours at a mean 2.10 Å, is empty, with 2 Hf at 2.28 to 2.36 Å and 1 Mg at 2.67 Å from its middle. The host's other largest moves are O by 0.81 Å, O by 0.51 Å and O by 0.31 Å.", "nearest_atoms_Å": ["Mg 0.97 -1.31 0.14", "N 0.01 0.93 0.37", "O 0.24 0.39 1.47", "O 0.92 0.77 -0.45", "O 2.25 -1.67 1.50", "O -0.36 -1.88 -1.16", "O 2.43 -1.70 -1.14", "O -0.45 -1.98 1.47", "Hf -1.93 2.29 0.25", "Hf -1.55 -0.74 -2.53", "O 2.30 3.15 -1.04"]}, "Bader_charges_and_volumes_in_HSE06": "Mg +1.75 e and 4.4 Å³; N +0.47 e and 7.9 Å³; the perfect host's Hf +2.78 e and 9.7 Å³; the perfect host's O -1.39 e and 11.9 Å³", "elastic_dipole_eV": {"HSE06": [10.7, 8.0, 12.7, 5.6, 4.8, 2.2], "DD-r²SCAN": [10.0, 6.8, 12.1, 5.5, 5.2, 2.2], "r²SCAN": [9.6, 7.2, 11.6, 5.1, 4.9, 1.7]}, "relaxation_volume_Å3": {"HSE06": 7.7, "DD-r²SCAN": 6.7, "r²SCAN": 6.9}, "relaxation_volume_with_the_Fermi_level_at_the_conduction_band_Å3": {"HSE06": 11.9, "DD-r²SCAN": 12.1, "r²SCAN": 12.2}, "slopes_of_the_formation_energy": {"meV_per_%_of_biaxial_strain": {"(0 0 1)": {"HSE06": -114, "DD-r²SCAN": -95, "r²SCAN": -99}}, "meV_per_%_of_strain_under_uniaxial_stress": {"[1 0 0]": {"HSE06": -63, "DD-r²SCAN": -58, "r²SCAN": -54}}}}, {"charge": 2, "net_spin_μB": 1, "structure_in_HSE06": {"point_group_within_0.04_Å": "1", "in_words": "One Mg has 5 O at 1.93 to 2.09 Å and 1 N at 2.28 Å, and lies 0.56 Å from a site of Hf, which in the perfect crystal has 7 neighbours at a mean 2.15 Å. One N lies between the sites, with 2 O at 1.33 to 1.35 Å, 1 Mg at 2.28 Å and 1 Hf at 2.31 Å. A site of O, which in the perfect crystal has 3 neighbours at a mean 2.10 Å, is empty, with 2 Hf at 2.25 to 2.35 Å and 1 Mg at 2.55 Å from its middle. The host's other largest moves are O by 0.68 Å and O by 0.37 Å. The largest moments, in μB, are 0.52 on N, 0.20 on O and 0.14 on O.", "nearest_atoms_Å": ["Mg 0.98 -1.18 0.14", "N -0.04 0.84 0.37", "O 1.07 0.84 -0.37", "O 0.26 0.49 1.64", "O 2.27 -1.69 1.49", "O -0.32 -1.93 -1.16", "O 2.45 -1.74 -1.14", "O -0.41 -2.02 1.45", "Hf -1.89 2.22 0.26", "Hf -1.51 -0.79 -2.52"]}, "Bader_charges_and_volumes_in_HSE06": "Mg +1.76 e and 4.5 Å³; N +0.09 e and 9.2 Å³", "elastic_dipole_eV": {"HSE06": [4.1, 5.2, 6.3, 5.6, 4.8, -0.4], "DD-r²SCAN": [3.3, 4.3, 5.9, 5.6, 5.1, -0.5], "r²SCAN": [3.4, 4.8, 5.9, 5.3, 4.8, -0.4]}, "relaxation_volume_Å3": {"HSE06": 3.7, "DD-r²SCAN": 3.1, "r²SCAN": 3.4}, "relaxation_volume_with_the_Fermi_level_at_the_conduction_band_Å3": {"HSE06": 6.5, "DD-r²SCAN": 6.7, "r²SCAN": 6.9}, "slopes_of_the_formation_energy": {"meV_per_%_of_biaxial_strain": {"(0 0 1)": {"HSE06": -57, "DD-r²SCAN": -41, "r²SCAN": -46}}, "meV_per_%_of_strain_under_uniaxial_stress": {"[1 0 0]": {"HSE06": -16, "DD-r²SCAN": -9, "r²SCAN": -9}}}}], "levels": [{"transition": "(+3/+2)", "above_the_valence_band_eV": {"HSE06": 1.26, "DD-r²SCAN": 1.44, "r²SCAN": 0.48}, "growth_of_its_distance_from_the_valence_band_meV_per_GPa": {"HSE06": -25, "DD-r²SCAN": -23, "r²SCAN": -22}, "growth_of_its_distance_from_the_conduction_band_meV_per_GPa": {"HSE06": 34, "DD-r²SCAN": 34, "r²SCAN": 33}}], "agreement_of_the_methods": "Each of the defect's volumes and slopes has 3 methods. Of the 10 that aren't close to zero, they agree on every sign, and their range is a median 14% of the largest size. They agree on the order of the charges' volumes.", "series_in_HSE06": {"hydrostatic_pressure": {"volume_change_%": [-1.5, 0.0, 1.5], "pressure_GPa": [3.48, 0.0, -3.15], "band_gap_eV": [6.121, 6.085, 6.062], "charge_+3": {"change_in_formation_energy_meV": [146, 0, -169], "the_same_at_the_conduction_band_meV": [253, 0, -239], "mean_distance_from_Mg_to_its_4_nearest_O_Å": [1.958, 1.971, 1.984], "mean_distance_from_N_to_its_2_nearest_O_Å": [1.243, 1.243, 1.242]}, "charge_+2": {"change_in_formation_energy_meV": [68, 0, -88], "the_same_at_the_conduction_band_meV": [139, 0, -134], "mean_distance_from_Mg_to_its_5_nearest_O_Å": [2.012, 2.022, 2.032], "mean_distance_from_N_to_its_2_nearest_O_Å": [1.338, 1.338, 1.339]}, "(+3/+2)_above_the_valence_band_eV": [1.178, 1.256, 1.338]}, "biaxial_strain_on_(0 0 1)": {"strain_%": [-2.0, -1.0, 0.0, 1.0, 2.0], "stress_GPa": [-10.51, -5.04, 0.0, 4.52, 8.34], "volume_change_per_unit_strain": 1.42, "band_gap_eV": [6.093, 6.098, 6.085, 6.081, 6.102], "rise_of_the_valence_top_beyond_its_mean_slope_meV": [17, -2, 0, -3, -18], "charge_+3": {"change_in_formation_energy_meV": [227, 93, 0, -124, -289], "the_same_at_the_conduction_band_meV": [250, 130, 0, -137, -240], "mean_distance_from_Mg_to_its_4_nearest_O_Å": [1.947, 1.959, 1.971, 1.983, 1.995], "mean_distance_from_N_to_its_2_nearest_O_Å": [1.243, 1.243, 1.243, 1.243, 1.242]}, "charge_+2": {"change_in_formation_energy_meV": [96, 40, 0, -70, -176], "the_same_at_the_conduction_band_meV": [111, 65, 0, -79, -143], "mean_distance_from_Mg_to_its_5_nearest_O_Å": [1.999, 2.01, 2.022, 2.034, 2.046], "mean_distance_from_N_to_its_2_nearest_O_Å": [1.337, 1.338, 1.338, 1.338, 1.338]}, "(+3/+2)_above_the_valence_band_eV": [1.125, 1.204, 1.256, 1.31, 1.37]}, "uniaxial_stress_along_[1 0 0]": {"strain_%": [-1.0, 0.0, 1.0], "stress_GPa": [-3.36, 0.0, 3.11], "volume_change_per_unit_strain": 0.54, "band_gap_eV": [6.071, 6.085, 6.102], "charge_+3": {"change_in_formation_energy_meV": [59, 0, -68], "the_same_at_the_conduction_band_meV": [16, 0, -18], "mean_distance_from_Mg_to_its_4_nearest_O_Å": [1.966, 1.971, 1.976], "mean_distance_from_N_to_its_2_nearest_O_Å": [1.242, 1.243, 1.243]}, "charge_+2": {"change_in_formation_energy_meV": [13, 0, -18], "the_same_at_the_conduction_band_meV": [-16, 0, 15], "mean_distance_from_Mg_to_its_5_nearest_O_Å": [2.019, 2.022, 2.026], "mean_distance_from_N_to_its_2_nearest_O_Å": [1.338, 1.338, 1.339]}, "(+3/+2)_above_the_valence_band_eV": [1.211, 1.256, 1.306]}}, "run_times": ["HSE06 relaxation and search for lower states of the perfect supercell, in the DFT code (144 atoms): 43 s on one H200.", "HSE06 relaxation and search for lower states, in the DFT code, 2 runs (144 atoms): 41 to 46 s each on one H100.", "HSE06 relaxations and searches for lower states under strain of the perfect supercell, in the DFT code, 3 runs (144 atoms): 71 to 142 s each on one H200.", "HSE06 relaxations and searches for lower states under strain, in the DFT code, 2 runs (144 atoms): 287 to 309 s each on one H100.", "DD-r²SCAN relaxation and search for lower states of the perfect supercell, in the DFT code (144 atoms): 57 s on one H100.", "DD-r²SCAN relaxation and search for lower states, in the DFT code, 2 runs (144 atoms): 50 to 59 s each on one H100.", "r²SCAN relaxation and search for lower states of the perfect supercell, in the DFT code (144 atoms): 171 s on 16 vCPUs (AMD EPYC).", "r²SCAN relaxation and search for lower states, in the DFT code, 2 runs (144 atoms): 198 to 336 s each on 16 vCPUs (AMD EPYC, Intel Xeon)."]}